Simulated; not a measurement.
{"property": "how strain changes a point defect's energies", "host": "zinc-blende AlAs", "formula": "AlAs", "defect": "O on a site of As paired with an interstitial H", "symbol": "O_As–H_i", "method": "Plane-wave PAW DFT, in a supercell of 256 sites with one k-point away from Γ, Gaussian smearing of 0.01 eV and no symmetry, at 0 K and without vibrations, dispersion or spin–orbit coupling. Each charge starts from its own lowest site, structure and spin, which a search of many sites, rebonded shapes and random moves had found in r²SCAN and HSE06, without strain and with an older build. HSE06 relaxed the atoms to 0.005 eV/Å without strain, and to 0.01 at each strain of the series. DD-r²SCAN and r²SCAN each moved the atoms again, without strain. Each method has its own lattice and elastic constants, and its cutoff's middle is 510 eV in HSE06, 570 eV in DD-r²SCAN and 570 eV in r²SCAN. DD-r²SCAN is a dielectric-dependent global hybrid on r²SCAN, whose 12.1% of exact exchange is the inverse of r²SCAN's optical permittivity. G₀W₀ gives only the slope of the host's gap, on r²SCAN's orbitals and lattice and among 6×6×6 k-points. Each relaxed cell was searched for lower electronic states. A strained one starts from the unstrained structure and magnetic order, so another form may come lower under strain. Dipoles come from the stress less the perfect supercell's, averaged over the defect's own symmetry. Charged formation energies have Kumagai and Oba's correction, with r²SCAN's static permittivity and its slope in the strain. Their dipoles take the band edge's own slope, in place of the program's estimated offset.", "known_error": "Against measurements, and as a share of their mean size, HSE06 missed the volumes of 12 dopants in Si, Ge, GaAs and diamond by 20% on average, the pressure shifts of 16 levels in Si, Ge, GaAs and InP by 19%, and the traceless dipoles of 6 defects in Si and diamond by 26%, with every clear sign right. Most of those levels' shifts are largely the band's own. No other host was checked, and so no oxide or nitride.", "definitions": "Strain and stress are positive in tension. The conventional cell's a lies along x and its b in the plane of x and y, and tensors are listed as xx, yy, zz, yz, xz and xy. The elastic dipole is minus the formation energy's slope in the strain, with the atoms' chemical potentials fixed. The relaxation volume is that energy's slope in the pressure, where 1 Å³ is 6.24 meV/GPa. It's the crystal's change of volume at a fixed number of sites. An atom's listed neighbours are only its nearest, and may leave out bonds that are over about a tenth longer. A charged defect's values depend on where its electrons go, and have the Fermi level tied to the valence band's top unless they name the conduction band. Where a strain splits either edge, dipoles and slopes take its mean, while the series takes the highest valence state and the lowest conduction one. Under biaxial strain the crystal is a film on the named plane with a free face, and under uniaxial stress a bar along the named direction with free sides, both by linear elasticity. Slopes are for the printed orientation under each equivalent plane or direction. The series takes at each sign the one that lowers the energy most, as if the defect could turn. Each charge is oriented and turned by itself, so the difference of two charges' printed slopes needn't be a level's.", "notes": [], "host_crystal": {"space_group": "F-43m", "a_b_c_Å": {"HSE06": [5.682, 5.682, 5.682], "DD-r²SCAN": [5.667, 5.667, 5.667], "r²SCAN": [5.679, 5.679, 5.679]}, "volume_per_atom_Å3": {"HSE06": 22.94, "DD-r²SCAN": 22.76, "r²SCAN": 22.89}, "bulk_modulus_GPa": {"HSE06": 76, "DD-r²SCAN": 78, "r²SCAN": 76}, "elastic_constants_in_HSE06_GPa": {"C11": 116, "C12": 55, "C44": 57}, "band_gap_eV": {"HSE06": 2.09, "DD-r²SCAN": 2.34, "r²SCAN": 1.81}, "gap_under_pressure_meV_per_GPa": {"HSE06": -20.7, "DD-r²SCAN": -18.4, "r²SCAN": -19.6, "G₀W₀": -13.2}, "dipole_to_add_per_unit_charge_for_the_conduction_band_in_HSE06_eV": [-1.6, -1.6, -1.6, 0.0, 0.0, 0.0]}, "states": [{"charge": 2, "net_spin_μB": 0, "structure_in_HSE06": {"point_group_within_0.04_Å": "m", "in_words": "One H lies between the sites, with 1 O at 0.97 Å. One O has 1 H at 0.97 Å and 2 Al at 1.94 Å, and lies 0.92 Å from a site of As, which in the perfect crystal has 4 neighbours at a mean 2.46 Å. The host's other largest moves are Al by 0.69 Å and Al by 0.59 Å.", "nearest_atoms_Å": ["H 0.13 -0.33 -0.33", "O -0.13 0.33 0.33", "Al -0.80 -0.80 1.75", "Al -0.80 1.75 -0.80", "Al 2.62 -1.32 -1.32", "Al 2.53 2.23 2.23"]}, "Bader_charges_and_volumes_in_HSE06": "H +0.57 e and 2.7 Å³; O -1.52 e and 20.3 Å³; the perfect host's Al +2.07 e and 7.4 Å³; the perfect host's As -2.07 e and 38.5 Å³", "elastic_dipole_eV": {"HSE06": [5.4, -0.1, -0.1, 4.3, 0.2, 0.2], "DD-r²SCAN": [5.3, -0.3, -0.3, 4.3, 0.1, 0.1], "r²SCAN": [5.3, -0.2, -0.2, 4.2, 0.1, 0.1]}, "relaxation_volume_Å3": {"HSE06": 3.7, "DD-r²SCAN": 3.3, "r²SCAN": 3.5}, "relaxation_volume_with_the_Fermi_level_at_the_conduction_band_Å3": {"HSE06": -2.9, "DD-r²SCAN": -2.6, "r²SCAN": -2.8}, "slopes_of_the_formation_energy": {"meV_per_%_of_biaxial_strain": {"(0 0 1), (0 1 0)": {"HSE06": -54, "DD-r²SCAN": -53, "r²SCAN": -53}, "(1 0 0)": {"HSE06": 53, "DD-r²SCAN": 56, "r²SCAN": 53}}, "meV_per_%_of_strain_under_uniaxial_stress": {"[1 1 0], [1 0 1]": {"HSE06": -28, "DD-r²SCAN": -27, "r²SCAN": -27}, "[1 -1 0], [1 0 -1]": {"HSE06": -25, "DD-r²SCAN": -25, "r²SCAN": -25}, "[0 1 1]": {"HSE06": -18, "DD-r²SCAN": -16, "r²SCAN": -16}, "[0 1 -1]": {"HSE06": 70, "DD-r²SCAN": 72, "r²SCAN": 69}}}}, {"charge": 0, "net_spin_μB": 0, "structure_in_HSE06": {"point_group_within_0.04_Å": "m", "in_words": "One O has 3 Al at 1.87 to 1.96 Å, and lies 0.81 Å from a site of As, which in the perfect crystal has 4 neighbours at a mean 2.46 Å. One H lies between the sites, with 1 Al at 1.68 Å and 1 Al at 1.86 Å. The host's other largest moves are Al by 0.62 Å, Al by 0.39 Å, Al by 0.39 Å and Al by 0.33 Å.", "nearest_atoms_Å": ["O 1.07 -0.30 0.30", "H -1.07 0.30 -0.30", "Al -1.30 1.48 -1.48", "Al -0.64 -0.98 0.98", "Al 1.86 1.12 1.22", "Al 1.86 -1.22 -1.12"]}, "Bader_charges_and_volumes_in_HSE06": "O -1.77 e and 18.4 Å³; H -0.80 e and 10.9 Å³", "elastic_dipole_eV": {"HSE06": [-6.3, -12.4, -12.4, -1.6, 5.9, -5.9], "DD-r²SCAN": [-6.2, -12.6, -12.6, -1.6, 6.0, -6.0], "r²SCAN": [-6.0, -12.2, -12.2, -1.5, 5.8, -5.8]}, "relaxation_volume_Å3": {"HSE06": -22.0, "DD-r²SCAN": -21.5, "r²SCAN": -21.5}, "slopes_of_the_formation_energy": {"meV_per_%_of_biaxial_strain": {"(0 0 1), (0 1 0)": {"HSE06": 69, "DD-r²SCAN": 68, "r²SCAN": 66}, "(1 0 0)": {"HSE06": 188, "DD-r²SCAN": 193, "r²SCAN": 188}}, "meV_per_%_of_strain_under_uniaxial_stress": {"[1 1 0], [1 0 -1]": {"HSE06": 94, "DD-r²SCAN": 95, "r²SCAN": 91}, "[1 -1 0], [1 0 1]": {"HSE06": -26, "DD-r²SCAN": -27, "r²SCAN": -26}, "[0 1 1]": {"HSE06": 109, "DD-r²SCAN": 111, "r²SCAN": 108}, "[0 1 -1]": {"HSE06": 76, "DD-r²SCAN": 79, "r²SCAN": 77}}}}], "levels": [{"transition": "(+2/0)", "notes": ["In r²SCAN it lies outside the gap."], "above_the_valence_band_eV": {"HSE06": 0.21, "DD-r²SCAN": 0.19, "r²SCAN": -0.11}, "growth_of_its_distance_from_the_valence_band_meV_per_GPa": {"HSE06": -80, "DD-r²SCAN": -77, "r²SCAN": -78}, "growth_of_its_distance_from_the_conduction_band_meV_per_GPa": {"HSE06": 59, "DD-r²SCAN": 59, "r²SCAN": 58}}], "agreement_of_the_methods": "Each of the defect's volumes and slopes has 3 methods. Of the 17 that aren't close to zero, they agree on every sign, and their range is a median 3% of the largest size. They agree on the order of the charges' volumes.", "series_in_HSE06": {"hydrostatic_pressure": {"volume_change_%": [-1.5, 0.0, 1.5], "pressure_GPa": [1.17, 0.0, -1.1], "band_gap_eV": [2.067, 2.091, 2.115], "charge_+2": {"change_in_formation_energy_meV": [24, 0, -31], "the_same_at_the_conduction_band_meV": [-23, 0, 18], "mean_distance_from_H_to_its_1_nearest_O_Å": [0.974, 0.973, 0.973], "mean_distance_from_O_to_its_1_nearest_H_Å": [0.974, 0.973, 0.973]}, "charge_0": {"change_in_formation_energy_meV": [-159, 0, 152], "mean_distance_from_O_to_its_3_nearest_Al_Å": [1.89, 1.898, 1.906], "mean_distance_from_H_to_its_2_nearest_Al_Å": [1.76, 1.772, 1.785]}, "(+2/0)_above_the_valence_band_eV": [0.123, 0.214, 0.306]}, "biaxial_strain_on_(0 0 1)_unless_another_is_named": {"strain_%": [-2.0, -1.0, 0.0, 1.0, 2.0], "stress_GPa": [-2.53, -1.23, 0.0, 1.15, 2.24], "volume_change_per_unit_strain": 1.05, "band_gap_eV": [1.917, 2.006, 2.091, 1.98, 1.877], "rise_of_the_valence_top_beyond_its_mean_slope_meV": [78, 36, 0, 64, 128], "what_spin–orbit_coupling_would_add_to_that_rise_meV": [1, 0, 0, -26, -43], "charge_+2": {"plane": ["(1 0 0)", "(1 0 0)", null, "(0 0 1)", "(0 0 1)"], "change_in_formation_energy_meV": [10, 10, 0, 67, 118], "the_same_at_the_conduction_band_meV": [-337, -159, 0, -154, -309], "mean_distance_from_H_to_its_1_nearest_O_Å": [0.975, 0.974, 0.973, 0.973, 0.973], "mean_distance_from_O_to_its_1_nearest_H_Å": [0.975, 0.974, 0.973, 0.973, 0.973]}, "charge_0": {"plane": ["(1 0 0)", "(1 0 0)", null, "(0 0 1)", "(0 0 1)"], "change_in_formation_energy_meV": [-402, -195, 0, 67, 130], "mean_distance_from_O_to_its_3_nearest_Al_Å": [1.889, 1.893, 1.898, 1.904, 1.91], "mean_distance_from_H_to_its_2_nearest_Al_Å": [1.732, 1.751, 1.772, 1.774, 1.777]}, "(+2/0)_above_the_valence_band_eV": [0.008, 0.112, 0.214, 0.214, 0.22]}, "uniaxial_stress_along_[1 1 0]_unless_another_is_named": {"strain_%": [-1.0, 0.0, 1.0], "stress_GPa": [-1.19, 0.0, 1.14], "volume_change_per_unit_strain": 0.51, "band_gap_eV": [2.005, 2.091, 2.03], "rise_of_the_valence_top_beyond_its_mean_slope_meV": [62, 0, 31], "what_spin–orbit_coupling_would_add_to_that_rise_meV": [-24, 0, -2], "charge_+2": {"direction": ["[0 1 -1]", null, "[1 1 0]"], "change_in_formation_energy_meV": [51, 0, 29], "the_same_at_the_conduction_band_meV": [-120, 0, -92], "mean_distance_from_H_to_its_1_nearest_O_Å": [0.973, 0.973, 0.973], "mean_distance_from_O_to_its_1_nearest_H_Å": [0.973, 0.973, 0.973]}, "charge_0": {"direction": ["[0 1 1]", null, "[1 -1 0]"], "change_in_formation_energy_meV": [-111, 0, -28], "mean_distance_from_O_to_its_3_nearest_Al_Å": [1.894, 1.898, 1.899], "mean_distance_from_H_to_its_2_nearest_Al_Å": [1.771, 1.772, 1.779]}, "(+2/0)_above_the_valence_band_eV": [0.133, 0.214, 0.186]}}, "run_times": ["HSE06 relaxation and search for lower states of the perfect supercell, in the DFT code (256 atoms): 82 s on one H200.", "HSE06 relaxation and search for lower states, in the DFT code, 2 runs (257 atoms): 87 to 92 s each on one H200.", "HSE06 relaxations and searches for lower states under strain of the perfect supercell, in the DFT code, 6 runs (256 atoms): 155 to 287 s each on one H200.", "HSE06 relaxations and searches for lower states under strain of the perfect supercell, in the DFT code (256 atoms): 311 s on one H100.", "HSE06 relaxations and searches for lower states under strain, in the DFT code, 2 runs (257 atoms): 632 to 664 s each on one H200.", "DD-r²SCAN relaxation and search for lower states of the perfect supercell, in the DFT code (256 atoms): 118 s on one H200.", "DD-r²SCAN relaxation and search for lower states, in the DFT code, 2 runs (257 atoms): 115 to 117 s each on one H200.", "r²SCAN relaxation and search for lower states of the perfect supercell, in the DFT code (256 atoms): 209 s on 32 vCPUs (AMD EPYC).", "r²SCAN relaxation and search for lower states, in the DFT code, 2 runs (257 atoms): 361 to 468 s each on 32 vCPUs (AMD EPYC)."]}